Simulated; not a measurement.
{"formula": "Y5CuW8O32", "space_group": "C2", "property": "Bader charges", "method": {"name": "r²SCAN, with Bader's analysis of the density", "program": "our DFT code", "known_error": "In our tests on over 100 crystals, our DFT code's and VASP's mean charges of an element differed by 0.01 e in the median, and by about 0.3 e at most, in perchlorates, where our DFT code's match a calculation with all the electrons."}, "notes": ["Sites are numbered by element in the order of the structure's list, and are given only where an element's atoms differ by 0.05 e or more.", "A Bader charge is not an oxidation state: in a salt it's usually smaller, and in an alloy it also counts how the atoms share the space.", "Our own script averages the atoms' charges, and gives any maximum of the density on a bond between two like atoms of a non-metal or metalloid to those atoms.", "The values leave out spin–orbit coupling.", "The remaining notes are on the crystal's structure and ground state.", "r²SCAN puts Cu's and Ag's filled d levels too high, so such a compound's gap is typically 0.8 to 1.5 eV too narrow, and can close."], "values": {"mean_charges_e": {"Y": 2.33, "Cu": 0.95, "W": 3.1, "O": -1.17}, "charges_of_unlike_sites_e": {"O1": -1.19, "O2": -1.14, "O3": -1.11, "O4": -1.28, "O5": -1.29, "O6": -1.23, "O7": -1.05, "O8": -1.05, "O9": -1.2, "O10": -1.23, "O11": -1.23, "O12": -1.12, "O13": -1.2, "O14": -1.24, "O15": -1.07, "O16": -1.06}, "mean_basin_volumes_Å3": {"Y": 12.4, "Cu": 11.6, "W": 9.0, "O": 13.3}}, "structure": {"cell": {"a": 19.16, "b": 5.624, "c": 11.405, "beta": 111.24}, "sites": [["Y", "2a", 0, 0, 0], ["Y", "4c", 0.1445, 0.404, 0.2067], ["Y", "4c", 0.1504, 0.0424, 0.7069], ["Cu", "2b", 0, 0.3801, 0.5], ["W", "4c", 0.0563, 0.5203, 0.8334], ["W", "4c", 0.0572, 0.906, 0.3505], ["W", "4c", 0.1858, 0.8474, 0.0332], ["W", "4c", 0.1897, 0.5876, 0.5403], ["O", "4c", 0.012, 0.3334, 0.133], ["O", "4c", 0.0136, 0.5886, 0.6631], ["O", "4c", 0.0174, 0.0792, 0.6348], ["O", "4c", 0.0171, 0.8129, 0.1759], ["O", "4c", 0.099, 0.6102, 0.0159], ["O", "4c", 0.1071, 0.8453, 0.524], ["O", "4c", 0.1165, 0.1209, 0.3259], ["O", "4c", 0.123, 0.3104, 0.8311], ["O", "4c", 0.128, 0.0724, 0.0702], ["O", "4c", 0.1324, 0.6214, 0.3619], ["O", "4c", 0.1319, 0.8034, 0.8544], ["O", "4c", 0.1345, 0.3725, 0.5824], ["O", "4c", 0.229, 0.6992, 0.1872], ["O", "4c", 0.2364, 0.7479, 0.6933], ["O", "4c", 0.2437, 0.8971, 0.4835], ["O", "4c", 0.2471, 0.5428, 0.9874]], "relaxed_in": "r²SCAN", "starting_structure": "a guess, made by putting other elements into another crystal's structure, and relaxing or resizing it with learned potentials"}, "ground_state": {"method": "r²SCAN", "program": "our DFT code", "energy_above_hull_meV_per_atom": 0, "magnetic_order": "none"}, "run_times": {"this_property": ["Our DFT code, r²SCAN single point with Bader charges (46 atoms, 80 k-points): 47 s on 16 vCPUs (AMD EPYC)."]}}